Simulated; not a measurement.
{"series": "Reactions of Ni(Me-amd)2 in the gas: abstraction at C–H", "what_changes": "the other molecule", "about": "These values are gathered from the members' own records, and the series may have further members that aren't given here. A pair of members is compared in the methods that have both. The methods disagree on it if two put it in opposite orders, each by more than any stated margin, and it's otherwise too close to tell if one is within that margin. Signs are counted likewise. A percentage is null where the mean size is within the margin. Agreement between methods doesn't show that they're right.", "quantities": [{"quantity": "the reaction's enthalpy at 298 K, in kJ/mol", "methods_and_checks": ["Single points in def2-TZVPD in PySCF, on ωB97X-D3(BJ) structures (or in a few cases ωB97X-V's) that the learned potential OrbMol-v2 proposed, with harmonic thermal terms. Each is one reaction of free molecules in the gas, which was listed by rule, and the pair may react faster in another way. Against measurements on small molecules, ωB97M-V missed three of our five marks. Its reaction enthalpies are off by 7 kJ/mol on average (8%) in 27 cases with no transition metal, which passed, and by 20 (24%) in 14 with one, which missed. Its 16 rates of abstraction are off threefold on average, which passed. Its 12 other rates are off twentyfold, and their changes between like cases by 106%, which missed. The worst are its only two of transition metals: Ti(NMe2)4 with NH3 is ten million times too slow, for no known reason, and Fe(CO)4 with H2, which changes spin, 20,000 times too fast. Its 20 activation energies are off by 7 kJ/mol (42%), which missed. In that order CCSD(T), which lacks that Ti case, is off by 6%, 16%, elevenfold, eightfold and 21%. Four more cases have no calculated rate. Nearly all the rates are of silanes and germanes, and none is of Mo, W, Ru, Rh or Ir, nor of an exchange between centres, a silylation, an addition to an oxo or a transfer of O."], "members": [{"member": "Ni(Me-amd)2 + CH3 → Ni(CH3NC(CH2)NCH3)(Me-amd) + CH4 (Me-amd is N,N'-dimethylacetamidinate, C4H9N2)", "ωB97M-V": -31.1, "PW6B95-D3(BJ)": -41.6, "PBE0-D3(BJ)": -39.5, "r²SCAN-D4": -47.9}, {"member": "Ni(Me-amd)2 + CH3 → Ni(CH3NC(CH3)NCH2)(Me-amd) + CH4 (Me-amd is N,N'-dimethylacetamidinate, C4H9N2)", "note": "Its own record has doubts.", "ωB97M-V": -96.8, "PW6B95-D3(BJ)": -102.2, "PBE0-D3(BJ)": -91.9, "r²SCAN-D4": -87.7}, {"member": "Ni(Me-amd)2 + H → Ni(CH3NC(CH2)NCH3)(Me-amd) + H2 (Me-amd is N,N'-dimethylacetamidinate, C4H9N2)", "ωB97M-V": -23.5, "PW6B95-D3(BJ)": -33.4, "PBE0-D3(BJ)": -28.4, "r²SCAN-D4": -56.8}, {"member": "Ni(Me-amd)2 + H → Ni(CH3NC(CH3)NCH2)(Me-amd) + H2 (Me-amd is N,N'-dimethylacetamidinate, C4H9N2)", "note": "Its own record has doubts.", "ωB97M-V": -89.2, "PW6B95-D3(BJ)": -94.0, "PBE0-D3(BJ)": -80.8, "r²SCAN-D4": -96.5}, {"member": "Ni(Me-amd)2 + OH → Ni(CH3NC(CH2)NCH3)(Me-amd) + H2O (Me-amd is N,N'-dimethylacetamidinate, C4H9N2)", "note": "Its own record has doubts.", "ωB97M-V": -82.0, "PW6B95-D3(BJ)": -88.8, "PBE0-D3(BJ)": -91.2, "r²SCAN-D4": -106.4}, {"member": "Ni(Me-amd)2 + OH → Ni(CH3NC(CH3)NCH2)(Me-amd) + H2O (Me-amd is N,N'-dimethylacetamidinate, C4H9N2)", "note": "Its own record has doubts.", "ωB97M-V": -147.7, "PW6B95-D3(BJ)": -149.4, "PBE0-D3(BJ)": -143.6, "r²SCAN-D4": -146.1}], "agreement": {"margin": 4.0, "all methods": {"on_each_member's_sign": {"agree": 6, "disagree": 0}, "on_each_pair's_order": {"agree": 11, "disagree": 4}}, "PW6B95-D3(BJ) against ωB97M-V": {"on_each_member's_sign": {"agree": 6, "disagree": 0}, "on_each_pair's_order": {"agree": 15, "disagree": 0}, "mean_difference": -6.52, "mean_absolute_difference_as_percent_of_the_mean_size": 8.3, "mean_absolute_difference_in_changes_between_members_as_percent_of_their_mean_size": 7.4}, "PBE0-D3(BJ) against ωB97M-V": {"on_each_member's_sign": {"agree": 6, "disagree": 0}, "on_each_pair's_order": {"agree": 13, "disagree": 1, "too_close_to_tell": 1}, "mean_difference": -0.85, "mean_absolute_difference_as_percent_of_the_mean_size": 8.5, "mean_absolute_difference_in_changes_between_members_as_percent_of_their_mean_size": 16.6}, "r²SCAN-D4 against ωB97M-V": {"on_each_member's_sign": {"agree": 6, "disagree": 0}, "on_each_pair's_order": {"agree": 11, "disagree": 4}, "mean_difference": -11.9, "mean_absolute_difference_as_percent_of_the_mean_size": 19.7, "mean_absolute_difference_in_changes_between_members_as_percent_of_their_mean_size": 36.3}}}, {"quantity": "the enthalpy of the fastest path's highest saddle over the free reactants at 298 K, in kJ/mol", "methods_and_checks": ["Single points in def2-TZVPD in PySCF, on ωB97X-D3(BJ) structures (or in a few cases ωB97X-V's) that the learned potential OrbMol-v2 proposed, with harmonic thermal terms. Each is one reaction of free molecules in the gas, which was listed by rule, and the pair may react faster in another way. Against measurements on small molecules, ωB97M-V missed three of our five marks. Its reaction enthalpies are off by 7 kJ/mol on average (8%) in 27 cases with no transition metal, which passed, and by 20 (24%) in 14 with one, which missed. Its 16 rates of abstraction are off threefold on average, which passed. Its 12 other rates are off twentyfold, and their changes between like cases by 106%, which missed. The worst are its only two of transition metals: Ti(NMe2)4 with NH3 is ten million times too slow, for no known reason, and Fe(CO)4 with H2, which changes spin, 20,000 times too fast. Its 20 activation energies are off by 7 kJ/mol (42%), which missed. In that order CCSD(T), which lacks that Ti case, is off by 6%, 16%, elevenfold, eightfold and 21%. Four more cases have no calculated rate. Nearly all the rates are of silanes and germanes, and none is of Mo, W, Ru, Rh or Ir, nor of an exchange between centres, a silylation, an addition to an oxo or a transfer of O."], "members": [{"member": "Ni(Me-amd)2 + CH3 → Ni(CH3NC(CH2)NCH3)(Me-amd) + CH4 (Me-amd is N,N'-dimethylacetamidinate, C4H9N2)", "ωB97M-V": 40.8, "PW6B95-D3(BJ)": 30.8, "PBE0-D3(BJ)": 25.0, "r²SCAN-D4": 20.0}, {"member": "Ni(Me-amd)2 + CH3 → Ni(CH3NC(CH3)NCH2)(Me-amd) + CH4 (Me-amd is N,N'-dimethylacetamidinate, C4H9N2)", "note": "Its own record has doubts.", "ωB97M-V": 31.8, "PW6B95-D3(BJ)": 15.2, "PBE0-D3(BJ)": 10.2, "r²SCAN-D4": 11.0}, {"member": "Ni(Me-amd)2 + H → Ni(CH3NC(CH2)NCH3)(Me-amd) + H2 (Me-amd is N,N'-dimethylacetamidinate, C4H9N2)", "ωB97M-V": 31.7, "PW6B95-D3(BJ)": 21.1, "PBE0-D3(BJ)": 16.2, "r²SCAN-D4": -6.6}, {"member": "Ni(Me-amd)2 + H → Ni(CH3NC(CH3)NCH2)(Me-amd) + H2 (Me-amd is N,N'-dimethylacetamidinate, C4H9N2)", "note": "Its own record has doubts.", "ωB97M-V": -2.4, "PW6B95-D3(BJ)": -16.6, "PBE0-D3(BJ)": -21.0, "r²SCAN-D4": -58.1}, {"member": "Ni(Me-amd)2 + OH → Ni(CH3NC(CH2)NCH3)(Me-amd) + H2O (Me-amd is N,N'-dimethylacetamidinate, C4H9N2)", "note": "Its own record has doubts.", "ωB97M-V": -65.3, "PW6B95-D3(BJ)": -68.0, "PBE0-D3(BJ)": -77.4, "r²SCAN-D4": -119.2}], "agreement": {"margin": 4.0, "all methods": {"on_each_member's_sign": {"agree": 3, "disagree": 1, "too_close_to_tell": 1}, "on_each_pair's_order": {"agree": 9, "disagree": 1}}, "PW6B95-D3(BJ) against ωB97M-V": {"on_each_member's_sign": {"agree": 4, "disagree": 0, "too_close_to_tell": 1}, "on_each_pair's_order": {"agree": 9, "disagree": 0, "too_close_to_tell": 1}, "mean_difference": -10.8, "mean_absolute_difference_as_percent_of_the_mean_size": 31.5, "mean_absolute_difference_in_changes_between_members_as_percent_of_their_mean_size": 13.0}, "PBE0-D3(BJ) against ωB97M-V": {"on_each_member's_sign": {"agree": 4, "disagree": 0, "too_close_to_tell": 1}, "on_each_pair's_order": {"agree": 9, "disagree": 0, "too_close_to_tell": 1}, "mean_difference": -16.7, "mean_absolute_difference_as_percent_of_the_mean_size": 48.6, "mean_absolute_difference_in_changes_between_members_as_percent_of_their_mean_size": 9.0}, "r²SCAN-D4 against ωB97M-V": {"on_each_member's_sign": {"agree": 3, "disagree": 1, "too_close_to_tell": 1}, "on_each_pair's_order": {"agree": 9, "disagree": 0, "too_close_to_tell": 1}, "mean_difference": -37.9, "mean_absolute_difference_as_percent_of_the_mean_size": 110.2, "mean_absolute_difference_in_changes_between_members_as_percent_of_their_mean_size": 41.8}}}]}